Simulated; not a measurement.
{"title": "Br dissolved in RuO₂, between its sites and at its vacancies", "series": ["Br in conducting borides, oxides and phosphides, at vacancies", "Br in conducting borides, oxides and phosphides, between the sites", "Light impurities in RuO₂, at O vacancies", "Light impurities in RuO₂, at Ru vacancies", "Light impurities in RuO₂, between the sites"], "method": "Plane-wave PAW DFT in VASP 6.6.1, in a neutral periodic cell of the ideal crystal, of fixed size, with no spin–orbit coupling. The supercells have no spin, though PBEsol tested the guest's main structures for a moment. The learned potentials PET-MAD-S 1.6 and PET-OMat-S 1.0 proposed structures and shaped the optimiser's steps, and give none of the values. r²SCAN relaxed them with quicker settings: a coarse 2×2×2 k-mesh, a smearing of 0.2 eV, a cutoff of 400 eV, and softer PAW datasets, some with fewer semicore shells. Those also gave the guest's force constants, by central differences with the host held still. Its final energies are single points at 500 eV, with the recommended or harder datasets, on a 5×5×5 mesh in the coarse mesh's density (Harris's energy), extrapolated from a smearing of 0.1 eV to none. For those each structure was given any symmetry that it had within 0.1 Å, and stretched to those datasets' lattice, which was relaxed at 800 eV. r²SCAN+rVV10, PBEsol and RPBE gave single points at those structures on the coarse mesh, stretched to each one's own lattice (for r²SCAN+rVV10 only to first order, by the pressure), and take r²SCAN's correction for the mesh and its force constants. Each relaxed its own gases and elements.", "search": "Each potential relaxed the guest from starts all over the crystal and within 2.8 Å of each vacancy, and shook the lowest forms. Forms with a neighbour of another element in the vacancy, and the guest at that neighbour's site, were also sought. r²SCAN screened the unlike low ones by single points, and relaxed the likeliest. A lower form can be missed, and the guest meets no other defect or guest. Twenty random cases were searched again, harder and from another seed but with the same potentials. They gave no lower interstitial, and one trap that was 0.04 eV lower. ", "definitions": "A solution energy is that of putting one guest atom in the crystal, in the lowest form found, and is positive where that costs energy. It's static unless it has the zero-point energies, of the guest and the gas alone. At a vacancy the guest may take the empty site or lie beside it, and the removed atom joins its own pure element (O₂ gas; hexagonal close-packed Ru), so those energies are lower in a crystal that is poor in that element, and the sites are not for one equilibrium. A binding energy is that gained when an interstitial guest meets a vacancy that is already there. A solubility is the guests per host atom in equilibrium with 1 bar of each named gas, for an ideal gas and guests that don't meet. Above about −2 it only says how far the guest's activity must fall for the solution to be dilute, and any compound that the guest forms with the host would cap it. Values at a temperature count the guest's own harmonic vibrations and its equivalent places, but not the host's vibrations, expansion, melting or changes of phase, which can be worth a decade or two. A relaxation volume is the defect's swelling of the crystal at a fixed shape: the rise in the cell's pressure times its volume, over the bulk modulus for an even scaling of the perfect crystal. A free crystal's can differ much where the crystal is anisotropic or its atoms shift under pressure, and a small one even in sign. The strain energy is roughly what the even swelling would release, and hasn't been taken off.", "known_errors": "We found no sound measurement for this sort of guest and host, so these values are unchecked. In tests, a still finer mesh moved solution and binding energies by up to 0.07 eV (6%) in eight cases, harder datasets at 600 eV by up to 0.04 eV (1%) in six, and a self-consistent density moved five solution energies by up to 0.03 eV (1%). Seventeen metals' vacancies were within 3% of a second program's. The fine mesh's own correction can be 0.6 eV (20 to 60%), so the other methods, which borrow it, aren't wholly independent. The cell's size wasn't tested. Relaxation volumes come from the coarse mesh, and were up to 12% off for five interstitials, and probably about 20% for copper's vacancy, though one doubtful test gave 50%.", "doubts": ["In tests with spin in another program, r²SCAN gave this crystal moments, alone or around a vacancy, which are probably an error of that functional. These runs leave them out.", "Some of these results are doubtful; see the notes after them."], "host": {"name": "RuO₂", "structure": "rutile", "space_group": "P4_2/mnm (136)", "r²SCAN lattice constants, Å": [4.482, 4.482, 3.11], "r²SCAN bulk modulus, under a uniform stretch with no relaxation, GPa": 290, "supercell": "144 sites, about 13 Å or more from their images", "formation energy, eV per atom": {"r²SCAN": -1.17, "r²SCAN+rVV10": -1.22, "PBEsol": -1.11, "RPBE": -0.84}, "r²SCAN mean Bader charges, e": {"Ru": 1.82, "O": -0.91}}, "forms": {"as an interstitial": {"solution energy, eV": {"from Br₂ gas": {"static": {"r²SCAN": 6.78, "r²SCAN+rVV10": 6.62, "PBEsol": 6.41, "RPBE": 6.75}, "with zero-point energies": {"r²SCAN": 6.82, "r²SCAN+rVV10": 6.66, "PBEsol": 6.44, "RPBE": 6.78}}, "from HBr, leaving H₂": {"static": {"r²SCAN": 7.32, "r²SCAN+rVV10": 7.16, "PBEsol": 6.94, "RPBE": 7.22}, "with zero-point energies": {"r²SCAN": 7.34, "r²SCAN+rVV10": 7.17, "PBEsol": 6.96, "RPBE": 7.24}}}, "agreement": "r²SCAN, r²SCAN+rVV10, PBEsol and RPBE put the static solution energy from Br₂ gas from 6.41 to 6.78 eV, a spread of 5% of r²SCAN's value.", "log₁₀ of the solubility in this form": {"under Br₂": {"100 °C": {"r²SCAN": -96.9, "r²SCAN+rVV10": -94.7, "PBEsol": -91.8, "RPBE": -96.4}, "400 °C": {"r²SCAN": -55.8, "r²SCAN+rVV10": -54.6, "PBEsol": -53.0, "RPBE": -55.6}, "800 °C": {"r²SCAN": -36.7, "r²SCAN+rVV10": -36.0, "PBEsol": -35.0, "RPBE": -36.6}}, "under HBr and H₂": {"100 °C": {"r²SCAN": -104.6, "r²SCAN+rVV10": -102.3, "PBEsol": -99.4, "RPBE": -103.3}, "400 °C": {"r²SCAN": -60.3, "r²SCAN+rVV10": -59.0, "PBEsol": -57.4, "RPBE": -59.6}, "800 °C": {"r²SCAN": -39.7, "r²SCAN+rVV10": -38.9, "PBEsol": -37.9, "RPBE": -39.2}}}, "r²SCAN's lowest form": {"form": "The guest is on a site of O, 0.02 Å from its centre. Site with no atom of its own within 0.7 Å: O (2.5 Å from the guest). An atom of O (2.7 Å from the guest) lies off the sites, or shares one. An atom of O (2.7 Å from the guest) lies off the sites, or shares one.", "guest's nearest atoms' distances, Å": {"Ru": [2.26, 2.31, 2.31], "O": [2.73, 2.73, 2.84, 2.84, 2.88, 2.88, 2.88, 2.88, 2.88, 2.88]}, "guest's Bader charge, e": -0.16, "guest's Bader volume, Å³": 17.6, "quanta of the guest's vibrations, meV": [11, 35, 44], "relaxation volume, Å³": 20.6, "strain energy of the fixed cell, eV": 0.26, "atoms around the guest (x y z from it, Å)": "Ru -1.60 1.60 0.00; Ru 1.00 -0.91 -1.87; Ru 0.91 -1.00 1.87; O 1.49 -2.24 0.47; O 2.24 -1.49 -0.47; O -0.40 -2.31 -1.61; O 2.31 0.40 1.61; O -2.34 0.59 -1.57; O -0.59 2.34 1.57; O 2.30 0.54 -1.65; O -0.59 2.34 -1.58; O -2.34 0.59 1.58; O -0.54 -2.30 1.65; O -2.70 -1.74 0.00; O 1.74 2.70 0.00; O -0.04 0.05 3.23; O -0.05 0.04 -3.23; Ru -1.34 -3.14 0.01; Ru 3.14 1.34 -0.01"}}, "at the O vacancy": {"lone vacancy's formation energy, eV": {"r²SCAN": 3.98, "r²SCAN+rVV10": 4.15, "PBEsol": 3.93, "RPBE": 3.19}, "solution energy, with the making of the vacancy, eV": {"from Br₂ gas": {"static": {"r²SCAN": 4.58, "r²SCAN+rVV10": 4.54, "PBEsol": 4.44, "RPBE": 4.34}, "with zero-point energies": {"r²SCAN": 4.62, "r²SCAN+rVV10": 4.58, "PBEsol": 4.48, "RPBE": 4.38}}, "from HBr, leaving H₂": {"static": {"r²SCAN": 5.12, "r²SCAN+rVV10": 5.07, "PBEsol": 4.97, "RPBE": 4.81}, "with zero-point energies": {"r²SCAN": 5.14, "r²SCAN+rVV10": 5.09, "PBEsol": 4.99, "RPBE": 4.84}}}, "binding energy, eV": {"static": {"r²SCAN": 6.18, "r²SCAN+rVV10": 6.24, "PBEsol": 5.9, "RPBE": 5.6}, "with zero-point energies": {"r²SCAN": 6.18, "r²SCAN+rVV10": 6.24, "PBEsol": 5.9, "RPBE": 5.6}}, "agreement": "r²SCAN, r²SCAN+rVV10, PBEsol and RPBE put the static binding energy from 5.60 to 6.24 eV, a spread of 10% of r²SCAN's value.", "log₁₀ of the vacancies per host atom that would trap half of the guests": {"100 °C": {"r²SCAN": -83.3, "r²SCAN+rVV10": -84.1, "PBEsol": -79.6, "RPBE": -75.4}, "400 °C": {"r²SCAN": -46.1, "r²SCAN+rVV10": -46.5, "PBEsol": -44.0, "RPBE": -41.7}, "800 °C": {"r²SCAN": -28.9, "r²SCAN+rVV10": -29.1, "PBEsol": -27.6, "RPBE": -26.1}}, "in r²SCAN": {"form": "The guest is on a site of O, 0.1 Å from its centre.", "guest's nearest atoms' distances, Å": {"Ru": [2.24, 2.25, 2.25], "O": [2.6, 2.84, 2.84, 2.84, 2.84, 2.88, 2.88, 2.88, 2.88]}, "guest's Bader charge, e": -0.12, "guest's Bader volume, Å³": 17.3, "quanta of the guest's vibrations, meV": [11, 38, 47], "relaxation volume, Å³": 14.1, "strain energy of the fixed cell, eV": 0.12, "atoms around the guest (x y z from it, Å)": "Ru -1.58 -1.58 0.00; Ru 1.03 1.03 1.72; Ru 1.03 1.03 -1.72; O 1.84 1.84 0.00; O -2.30 -0.54 1.57; O -0.54 -2.30 1.57; O -2.30 -0.54 -1.57; O -0.54 -2.30 -1.57; O -0.38 2.37 1.60; O 2.37 -0.38 1.60; O -0.38 2.37 -1.60; O 2.37 -0.38 -1.60; O 0.06 0.06 3.17; O 0.06 0.06 -3.17; O -2.64 1.79 0.00; O 1.79 -2.64 0.00; Ru -1.28 3.20 0.00; Ru 3.20 -1.28 0.00"}}, "at the Ru vacancy": {"lone vacancy's formation energy, eV": {"r²SCAN": 3.8, "r²SCAN+rVV10": 3.97, "PBEsol": 3.07, "RPBE": 2.35}, "solution energy, with the making of the vacancy, eV": {"from Br₂ gas": {"static": {"r²SCAN": 5.79, "r²SCAN+rVV10": 5.6, "PBEsol": 4.69, "RPBE": 5.21}, "with zero-point energies": {"r²SCAN": 5.81, "r²SCAN+rVV10": 5.63, "PBEsol": 4.72, "RPBE": 5.24}}, "from HBr, leaving H₂": {"static": {"r²SCAN": 6.33, "r²SCAN+rVV10": 6.13, "PBEsol": 5.22, "RPBE": 5.69}, "with zero-point energies": {"r²SCAN": 6.34, "r²SCAN+rVV10": 6.15, "PBEsol": 5.23, "RPBE": 5.7}}}, "binding energy, eV": {"static": {"r²SCAN": 4.8, "r²SCAN+rVV10": 4.99, "PBEsol": 4.8, "RPBE": 3.88}, "with zero-point energies": {"r²SCAN": 4.81, "r²SCAN+rVV10": 5.0, "PBEsol": 4.8, "RPBE": 3.89}}, "agreement": "r²SCAN, r²SCAN+rVV10, PBEsol and RPBE put the static binding energy from 3.88 to 4.99 eV, a spread of 23% of r²SCAN's value.", "log₁₀ of the vacancies per host atom that would trap half of the guests": {"100 °C": {"r²SCAN": -64.7, "r²SCAN+rVV10": -67.3, "PBEsol": -64.7, "RPBE": -52.3}, "400 °C": {"r²SCAN": -35.8, "r²SCAN+rVV10": -37.3, "PBEsol": -35.8, "RPBE": -29.0}, "800 °C": {"r²SCAN": -22.4, "r²SCAN+rVV10": -23.3, "PBEsol": -22.4, "RPBE": -18.1}}, "in r²SCAN": {"form": "The guest is on a site of Ru, 0.0 Å from its centre.", "guest's nearest atoms' distances, Å": {"O": [1.96, 1.96, 2.31, 2.31, 2.31, 2.31]}, "guest's Bader charge, e": 1.03, "guest's Bader volume, Å³": 14.6, "quanta of the guest's vibrations, meV": [21, 22, 36], "relaxation volume, Å³": 7.9, "strain energy of the fixed cell, eV": 0.04, "atoms around the guest (x y z from it, Å)": "O 1.39 1.39 0.00; O -1.39 -1.39 0.00; O -0.95 0.95 1.88; O 0.95 -0.95 1.88; O -0.95 0.95 -1.88; O 0.95 -0.95 -1.88; Ru 0.00 0.00 3.20; Ru 0.00 0.00 -3.20; O -1.35 3.08 0.00; O -3.08 1.35 0.00; O 3.08 -1.35 0.00; O 1.35 -3.08 0.00"}}}, "notes_on_the_results": {"doubts": ["The fixed cell holds 0.26 eV of strain with the lowest interstitial, and in a larger one its energy would probably be lower by half of that or more."]}, "run_times": ["a perfect crystal, relaxed in r²SCAN in VASP, 3 runs (2 to 6 atoms): 171 to 613 s each on 32 vCPUs (AMD EPYC).", "a perfect crystal, relaxed in PBEsol in VASP, 2 runs (2 to 6 atoms): 61 to 317 s each on 32 vCPUs (AMD EPYC).", "a perfect crystal, relaxed in RPBE in VASP, 2 runs (2 to 6 atoms): 104 to 444 s each on 32 vCPUs (AMD EPYC).", "a perfect crystal, relaxed in r²SCAN+rVV10 in VASP, 2 runs (2 to 6 atoms): 169 to 562 s each on 32 vCPUs (AMD EPYC, Intel Xeon).", "a reference gas, relaxed in r²SCAN in VASP, with its vibrations, 4 runs (2 atoms): 171 to 478 s each on 16 vCPUs (AMD EPYC).", "a reference gas, relaxed in PBEsol in VASP, with its vibrations, 4 runs (2 atoms): 78 to 297 s each on 16 vCPUs (AMD EPYC).", "a reference gas, relaxed in RPBE in VASP, with its vibrations, 4 runs (2 atoms): 80 to 297 s each on 16 vCPUs (AMD EPYC).", "a reference gas, relaxed in r²SCAN+rVV10 in VASP, with its vibrations, 4 runs (2 atoms): 389 to 1,077 s each on 16 vCPUs (AMD EPYC).", "single points in r²SCAN and r²SCAN+rVV10 in VASP, with Bader charges by critic2, and r²SCAN's levels on the fine mesh, 11 runs (143 to 145 atoms): 7,766 to 15,980 s each on 32 vCPUs (AMD EPYC, Intel Xeon).", "a PBEsol single point in VASP, on the coarse mesh, 11 runs (143 to 145 atoms): 1,091 to 2,134 s each on 16 vCPUs (AMD EPYC, Intel Xeon).", "a RPBE single point in VASP, on the coarse mesh, 11 runs (143 to 145 atoms): 1,477 to 2,387 s each on 16 vCPUs (AMD EPYC, Intel Xeon).", "a search for forms and paths with the learned potential PET-MAD-S 1.6, which only proposes structures (145 atoms): 2,072 s on 8 vCPUs (AMD EPYC).", "a search for forms and paths with the learned potential PET-OMat-S 1.0, which only proposes structures (145 atoms): 614 s on 8 vCPUs (Intel Xeon).", "the choice of the next runs, with any further paths from the learned potential PET-MAD-S 1.6, 17 runs: 2 to 1,086 s each on 4 vCPUs (AMD EPYC, Intel Xeon).", "a r²SCAN single point in VASP, to screen a proposed structure, 73 runs (143 to 145 atoms): 561 to 3,095 s each on 16 vCPUs (AMD EPYC, Intel Xeon).", "a r²SCAN relaxation in VASP, with the guest's force constants, 9 runs (144 to 145 atoms): 3,154 to 5,639 s each on 32 vCPUs (AMD EPYC, Intel Xeon).", "a r²SCAN search for a saddle in VASP, with the guest's force constants and a descent to its ends, 10 runs (145 atoms): 4,490 to 20,899 s each on 32 vCPUs (AMD EPYC, Intel Xeon).", "a r²SCAN search for a saddle in VASP, from an elastic band, with the guest's force constants and a descent to its ends, 3 runs (145 atoms): 12,850 to 36,859 s each on 32 vCPUs (AMD EPYC).", "PBEsol single points in VASP, with and without spin, 4 runs (144 to 145 atoms): 2,404 to 2,873 s each on 16 vCPUs (AMD EPYC, Intel Xeon).", "a search for single sites' forms with the learned potential PET-MAD-S 1.6, which only proposes structures, 2 runs (143 atoms): 692 to 850 s each on 4 vCPUs (AMD EPYC).", "a search for single sites' forms with the learned potential PET-OMat-S 1.0, which only proposes structures, 2 runs (143 atoms): 473 to 634 s each on 4 vCPUs (AMD EPYC).", "a r²SCAN relaxation in VASP, 2 runs (143 atoms): 1,890 to 4,060 s each on 32 vCPUs (AMD EPYC).", "a search for the guest's forms at a vacancy with the learned potential PET-MAD-S 1.6, which only proposes structures, 4 runs (144 atoms): 162 to 639 s each on 8 vCPUs (AMD EPYC, Intel Xeon).", "a search for the guest's forms at a vacancy with the learned potential PET-OMat-S 1.0, which only proposes structures, 2 runs (144 atoms): 140 to 153 s each on 8 vCPUs (Intel Xeon)."]}